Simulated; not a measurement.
{"series": "The 180° wall on (010), with the tetragonal pattern reversed and the polar layers in register, which is locally Pbca, moving so that the threefold oxygens pass through the cations' plane, into the next tetrahedron along c, with Gd in place of a cation paired with a vacancy of O, with a charge of +1, at (0, 0, 0) and (0.25, −0.25, −0.25) of the non-polar parent's cell, in a supercell of 168 sites", "what_changes": "the crystal", "about": "These values are gathered from the members' own records, and the series may have further members that aren't given here. A pair of members is compared in the methods that have both. The methods disagree on it if two put it in opposite orders, each by more than any stated margin, and it's otherwise too close to tell if one is within that margin. Signs are counted likewise. A percentage is null where the mean size is within the margin. Agreement between methods doesn't show that they're right.", "quantities": [{"quantity": "the defect's binding energy to the wall, in eV", "methods_and_checks": ["Plane-wave PAW DFT at 0 K in the DFT code. The structures are r²SCAN+rVV10's, and the other methods are single points on those, scaled to their own lattices. No measured binding energy was found. In cells of 1.5 to 2.25 times the area, those of 54 cases in wurtzites changed on average by 7% of their mean size (one more took another form), three in PbTiO₃ by 27% and nine in HfO₂ by 23%."], "members": [{"member": "HfO₂", "note": "Deep in B the defect shifted 1 of the rows beside it by over a third of a reversal. In 2 of the 6 relaxed structures, which are marked below, a host atom lies over 1 Å from its place in the clean cell, so the defect has changed its form there. Any value that rests on them includes that change, which in so narrow a cell can take in a whole layer of oxygen. Such a layer can be half reversed, so the wall's stated distances are then only nominal, a lower form at one place may have been refused as another's, and one step's barrier isn't like for like with other defects'. Deep in A the search also found a form that is 0.42 eV lower in r²SCAN+rVV10. It isn't counted, since an atom had hopped or too much of the host had moved, so the form that is counted is only metastable.", "r²SCAN+rVV10": -0.059, "r²SCAN": -0.062, "PBEsol": -0.055, "LDA": -0.053, "HSE06": -0.062}, {"member": "Hf₀.₅Zr₀.₅O₂ (ordered, in planes that alternate along c)", "note": "Deep in B the defect shifted 1 of the rows beside it by over a third of a reversal. In 2 of the 6 relaxed structures, which are marked below, a host atom lies over 1 Å from its place in the clean cell, so the defect has changed its form there. Any value that rests on them includes that change, which in so narrow a cell can take in a whole layer of oxygen. Such a layer can be half reversed, so the wall's stated distances are then only nominal, a lower form at one place may have been refused as another's, and one step's barrier isn't like for like with other defects'. Deep in B the search also found a form that is 0.23 eV lower in r²SCAN+rVV10. It isn't counted, since an atom had hopped or too much of the host had moved, so the form that is counted is only metastable.", "r²SCAN+rVV10": -0.057, "r²SCAN": -0.06, "PBEsol": -0.054, "LDA": -0.052, "HSE06": -0.062}], "agreement": {"margin": 0.02, "all methods": {"on_each_member's_sign": {"agree": 2, "disagree": 0}, "on_each_pair's_order": {"agree": 0, "disagree": 0, "too_close_to_tell": 1}}, "r²SCAN against r²SCAN+rVV10": {"on_each_member's_sign": {"agree": 2, "disagree": 0}, "on_each_pair's_order": {"agree": 0, "disagree": 0, "too_close_to_tell": 1}, "mean_difference": -0.003, "mean_absolute_difference_as_percent_of_the_mean_size": 5.2, "mean_absolute_difference_in_changes_between_members_as_percent_of_their_mean_size": null}, "PBEsol against r²SCAN+rVV10": {"on_each_member's_sign": {"agree": 2, "disagree": 0}, "on_each_pair's_order": {"agree": 0, "disagree": 0, "too_close_to_tell": 1}, "mean_difference": 0.0035, "mean_absolute_difference_as_percent_of_the_mean_size": 6.0, "mean_absolute_difference_in_changes_between_members_as_percent_of_their_mean_size": null}, "LDA against r²SCAN+rVV10": {"on_each_member's_sign": {"agree": 2, "disagree": 0}, "on_each_pair's_order": {"agree": 0, "disagree": 0, "too_close_to_tell": 1}, "mean_difference": 0.0055, "mean_absolute_difference_as_percent_of_the_mean_size": 9.5, "mean_absolute_difference_in_changes_between_members_as_percent_of_their_mean_size": null}, "HSE06 against r²SCAN+rVV10": {"on_each_member's_sign": {"agree": 2, "disagree": 0}, "on_each_pair's_order": {"agree": 0, "disagree": 0, "too_close_to_tell": 1}, "mean_difference": -0.004, "mean_absolute_difference_as_percent_of_the_mean_size": 6.9, "mean_absolute_difference_in_changes_between_members_as_percent_of_their_mean_size": null}}}, {"quantity": "the barrier of the step through the defect, as the mean of its two directions, less the clean wall's, in eV", "methods_and_checks": ["Plane-wave PAW DFT at 0 K in the DFT code. The structures are r²SCAN+rVV10's, and the other methods are single points on those, scaled to their own lattices. These barriers are for a periodic cell, and none has been checked against a measurement. In AlN eight defects' effects on one changed by 100% of their mean size, on average, in a cell of twice the area."], "members": [{"member": "HfO₂", "note": "Deep in B the defect shifted 1 of the rows beside it by over a third of a reversal. In 2 of the 6 relaxed structures, which are marked below, a host atom lies over 1 Å from its place in the clean cell, so the defect has changed its form there. Any value that rests on them includes that change, which in so narrow a cell can take in a whole layer of oxygen. Such a layer can be half reversed, so the wall's stated distances are then only nominal, a lower form at one place may have been refused as another's, and one step's barrier isn't like for like with other defects'. Deep in A the search also found a form that is 0.42 eV lower in r²SCAN+rVV10. It isn't counted, since an atom had hopped or too much of the host had moved, so the form that is counted is only metastable. Band 3 has more humps than its images resolve, so a lower form or path may have been missed. Switching carries one part of the defect along, and a wall that leaves it behind wasn't calculated.", "r²SCAN+rVV10": 0.331, "r²SCAN": 0.337, "PBEsol": 0.297, "LDA": 0.284, "HSE06": 0.339}, {"member": "Hf₀.₅Zr₀.₅O₂ (ordered, in planes that alternate along c)", "note": "Deep in B the defect shifted 1 of the rows beside it by over a third of a reversal. In 2 of the 6 relaxed structures, which are marked below, a host atom lies over 1 Å from its place in the clean cell, so the defect has changed its form there. Any value that rests on them includes that change, which in so narrow a cell can take in a whole layer of oxygen. Such a layer can be half reversed, so the wall's stated distances are then only nominal, a lower form at one place may have been refused as another's, and one step's barrier isn't like for like with other defects'. Deep in B the search also found a form that is 0.23 eV lower in r²SCAN+rVV10. It isn't counted, since an atom had hopped or too much of the host had moved, so the form that is counted is only metastable. Band 3 has a well on its way. Between its images the highest climbs, upwards and downwards, are 1.08 and 1.23 eV in r²SCAN+rVV10, while the other values count only its top and its ends. Switching carries one part of the defect along, and a wall that leaves it behind wasn't calculated.", "r²SCAN+rVV10": 0.374, "r²SCAN": 0.379, "PBEsol": 0.342, "LDA": 0.333, "HSE06": 0.393}], "agreement": {"margin": 0.02, "all methods": {"on_each_member's_sign": {"agree": 2, "disagree": 0}, "on_each_pair's_order": {"agree": 1, "disagree": 0}}, "r²SCAN against r²SCAN+rVV10": {"on_each_member's_sign": {"agree": 2, "disagree": 0}, "on_each_pair's_order": {"agree": 1, "disagree": 0}, "mean_difference": 0.0055, "mean_absolute_difference_as_percent_of_the_mean_size": 1.6, "mean_absolute_difference_in_changes_between_members_as_percent_of_their_mean_size": 2.3}, "PBEsol against r²SCAN+rVV10": {"on_each_member's_sign": {"agree": 2, "disagree": 0}, "on_each_pair's_order": {"agree": 1, "disagree": 0}, "mean_difference": -0.033, "mean_absolute_difference_as_percent_of_the_mean_size": 9.4, "mean_absolute_difference_in_changes_between_members_as_percent_of_their_mean_size": 4.7}, "LDA against r²SCAN+rVV10": {"on_each_member's_sign": {"agree": 2, "disagree": 0}, "on_each_pair's_order": {"agree": 1, "disagree": 0}, "mean_difference": -0.044, "mean_absolute_difference_as_percent_of_the_mean_size": 12.5, "mean_absolute_difference_in_changes_between_members_as_percent_of_their_mean_size": 14.0}, "HSE06 against r²SCAN+rVV10": {"on_each_member's_sign": {"agree": 2, "disagree": 0}, "on_each_pair's_order": {"agree": 1, "disagree": 0}, "mean_difference": 0.0135, "mean_absolute_difference_as_percent_of_the_mean_size": 3.8, "mean_absolute_difference_in_changes_between_members_as_percent_of_their_mean_size": 25.6}}}, {"quantity": "the highest climb to pass the defect, in the harder direction, less the clean wall's barrier, in eV", "methods_and_checks": ["Plane-wave PAW DFT at 0 K in the DFT code. The structures are r²SCAN+rVV10's, and the other methods are single points on those, scaled to their own lattices. These barriers are for a periodic cell, and none has been checked against a measurement. In AlN eight defects' effects on one changed by 100% of their mean size, on average, in a cell of twice the area."], "members": [{"member": "HfO₂", "note": "Deep in B the defect shifted 1 of the rows beside it by over a third of a reversal. In 2 of the 6 relaxed structures, which are marked below, a host atom lies over 1 Å from its place in the clean cell, so the defect has changed its form there. Any value that rests on them includes that change, which in so narrow a cell can take in a whole layer of oxygen. Such a layer can be half reversed, so the wall's stated distances are then only nominal, a lower form at one place may have been refused as another's, and one step's barrier isn't like for like with other defects'. Deep in A the search also found a form that is 0.42 eV lower in r²SCAN+rVV10. It isn't counted, since an atom had hopped or too much of the host had moved, so the form that is counted is only metastable. Band 3 has more humps than its images resolve, so a lower form or path may have been missed. Switching carries one part of the defect along, and a wall that leaves it behind wasn't calculated.", "r²SCAN+rVV10": 0.707, "r²SCAN": 0.65, "PBEsol": 0.615, "LDA": 0.701, "HSE06": 0.688}, {"member": "Hf₀.₅Zr₀.₅O₂ (ordered, in planes that alternate along c)", "note": "Deep in B the defect shifted 1 of the rows beside it by over a third of a reversal. In 2 of the 6 relaxed structures, which are marked below, a host atom lies over 1 Å from its place in the clean cell, so the defect has changed its form there. Any value that rests on them includes that change, which in so narrow a cell can take in a whole layer of oxygen. Such a layer can be half reversed, so the wall's stated distances are then only nominal, a lower form at one place may have been refused as another's, and one step's barrier isn't like for like with other defects'. Deep in B the search also found a form that is 0.23 eV lower in r²SCAN+rVV10. It isn't counted, since an atom had hopped or too much of the host had moved, so the form that is counted is only metastable. Band 3 has a well on its way. Between its images the highest climbs, upwards and downwards, are 1.08 and 1.23 eV in r²SCAN+rVV10, while the other values count only its top and its ends. Switching carries one part of the defect along, and a wall that leaves it behind wasn't calculated.", "r²SCAN+rVV10": 0.798, "r²SCAN": 0.732, "PBEsol": 0.706, "LDA": 0.819, "HSE06": 0.764}], "agreement": {"margin": 0.02, "all methods": {"on_each_member's_sign": {"agree": 2, "disagree": 0}, "on_each_pair's_order": {"agree": 1, "disagree": 0}}, "r²SCAN against r²SCAN+rVV10": {"on_each_member's_sign": {"agree": 2, "disagree": 0}, "on_each_pair's_order": {"agree": 1, "disagree": 0}, "mean_difference": -0.0615, "mean_absolute_difference_as_percent_of_the_mean_size": 8.2, "mean_absolute_difference_in_changes_between_members_as_percent_of_their_mean_size": 9.9}, "PBEsol against r²SCAN+rVV10": {"on_each_member's_sign": {"agree": 2, "disagree": 0}, "on_each_pair's_order": {"agree": 1, "disagree": 0}, "mean_difference": -0.092, "mean_absolute_difference_as_percent_of_the_mean_size": 12.2, "mean_absolute_difference_in_changes_between_members_as_percent_of_their_mean_size": 0.0}, "LDA against r²SCAN+rVV10": {"on_each_member's_sign": {"agree": 2, "disagree": 0}, "on_each_pair's_order": {"agree": 1, "disagree": 0}, "mean_difference": 0.0075, "mean_absolute_difference_as_percent_of_the_mean_size": 1.8, "mean_absolute_difference_in_changes_between_members_as_percent_of_their_mean_size": 29.7}, "HSE06 against r²SCAN+rVV10": {"on_each_member's_sign": {"agree": 2, "disagree": 0}, "on_each_pair's_order": {"agree": 1, "disagree": 0}, "mean_difference": -0.0265, "mean_absolute_difference_as_percent_of_the_mean_size": 3.5, "mean_absolute_difference_in_changes_between_members_as_percent_of_their_mean_size": 16.5}}}]}